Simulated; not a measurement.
{"film": "amorphous In–Ga oxide (In:Ga = 2:1)", "defect": "an oxygen vacancy", "series": "Oxygen vacancies in amorphous In–Ga oxide (In:Ga = 2:1), from site to site", "method": "Plane-wave PAW DFT in our DFT code, at the one k-point (¼, ¼, ¼) and at the film's own fixed lattice. r²SCAN found the structures, with the middle of a smooth cutoff at 330 eV in the searches and then at 540 eV. HSE06, DD-PBE0 and HISS are single points at those structures, at 510 eV. DD-PBE0 has 1/ε∞ = 0.259 of exact exchange, by the film's calculated ε∞, and HISS is a double range-separated hybrid. An even number of electrons was relaxed without spin, and then tested for a lower magnetic state in r²SCAN, but in the hybrids only at saddles with a narrow gap. \"HSE06, relaxed\" is no single point, but has each structure converged again in HSE06. At each charge DFT relaxed starting structures about the site, and for a full shell that stayed there a learned potential proposed more. The lowest form at the site was taken, which needn't be the lowest in the cell. Where hops were searched, it then settled, step by step, into any lower minimum that it reaches with its electrons kept, either over less than 0.2 eV or, if that minimum is no hop away, by a way no higher than its lowest hop. Values are for the settled form unless they say otherwise. A vacancy lies at that O site of the perfect film which is left over when all O are matched to those by the least movement, so it can move while trapped electrons stay on some of the same metals. An ionised one often settles at another site, and its main level then includes that move. Annealing, which wasn't done, would let an ionised one find lower sites and the glass close up further about it, and so raise its levels. A hop moves an O or H by over 1.5 Å to another site, or changes what an H is bonded to. It keeps any trapped electrons at every minimum and saddle on its way, and in r²SCAN has a barrier back of at least 0.15 eV. Its barrier is r²SCAN's highest saddle over the start, with no zero-point energy or correction for images. Where it has several, those within 0.1 eV of that one were tested too, and some lower ones, as where its prefactor is large. Its rate adds the waiting time over any of them that lengthens the wait by a quarter or more in some method. An untested one may still be the slowest. A rate is along that one way, and counts no time in any minimum but the start. A hop's end may fall further. A single hop may be undone, so these aren't the activation energies of diffusion. Climbing-image nudged elastic bands (NEBs) ran towards the likeliest neighbouring minima. A saddle was sought at each hump, and any that converged was relaxed down both sides, until saddles, or NEBs with no hump, joined the two ends, or a few rounds had run. The lowest hops found are given, with each sort of end in turn. Rates are from harmonic transition-state theory with quantum modes and no thermal expansion, times Skodje and Truhlar's tunnelling factor for a parabolic barrier. A prefactor is one saddle's rate divided by exp(−barrier/kT), so it includes the zero-point energy, which the barrier leaves out. Every method's rate has r²SCAN's prefactor, in which any other mode within 15 cm⁻¹ of zero counts as 15. The modes are the whole cell's, at the lower cutoff. Structures and charges are r²SCAN's. In, Ga and Zn count as bonded to O within 2.65, 2.35 and 2.5 Å, and to H within 2.45, 2.2 and 2.25. A bond to O is broken or made if it passes that by 0.15 Å on both sides. Coordinates are in Å from the O, the vacant site, the H or the middle of two H.", "film's_making": "The film is modelled by 8 cubic, periodic and stoichiometric cells of 180 atoms, with no surface and no hydrogen of their own. A learned potential cooled each from a melt, at 10 K/ps from 1,900 to 700 K, at no pressure. r²SCAN relaxed the cells to zero pressure, though a cube keeps a shear stress of about 1 GPa, and aged them: it put a vacancy (neutral, and +2) or a proton at each O, or a hydride beside each metal atom, relaxed, undid that and relaxed again, and kept any form that was over 0.04 eV lower with no O–O or metal–metal bond. A wider search can still find lower ones. A sputtered or ALD film isn't made so, and its structure may differ.", "known_errors": "At 34 sites r²SCAN's search was repeated with twice the effort and another seed. Of their 50 lowest barriers, 37 stayed within 0.05 eV. The rest moved by a median of 24%, and three several-fold, mostly as the defect began in another form. At the full cutoff and with opposite finite differences, 12 hops' r²SCAN prefactors moved by 0.08 of a decade (root mean square; 20%), but the harmonic approximation itself wasn't tested. Converged again in cells eight times as large, in r²SCAN at the lower cutoff, 61 barriers moved by 0.10 eV (root mean square; 12% of their mean), and most where the defect rearranges the film widely. Nine more had saddles whose filled level lay over r²SCAN's conduction edge or within 0.3 eV of it, and at least four of those ionised. Even with their electrons kept at the defect, the nine fell by 25% on average (17% in HSE06 at those structures), and two by over 75%. At the same structures, 31 r²SCAN barriers differed in VASP by 0.05 eV (root mean square; 6%). Against the RPA at the same structures, 36 barriers of defects with H were on average 12% lower in r²SCAN, and 7 to 8% in HSE06 and DD-PBE0, while HISS's scattered by 12%. For 24 of bare vacancies, the root mean square difference was 5% in HSE06 and DD-PBE0, 10% in r²SCAN and 14% in HISS. ", "lab_check": "We found no measured barrier or rate that is known to be this defect's, so these values are unchecked. Models of films' anneals and transistors' drift that were built on like calculations have missed their tests against measurements.", "cell": {"atoms": "In48 Ga24 O108", "side_Å": 13.2, "film's_density_g/cm³": 6.44}, "site": "cell 5, site 131 (In3Ga), an O that was chosen at random, apart from its cell's others", "charges": [{"charge": "+2", "start": {"vacant_O_site_in_the_perfect_film,_which_isn't_the_chosen_one": {"its_metals_(and_how_many_O_each_has)": "Ga at 1.97 Å (5 O), In at 2.17 Å (6 O), Ga at 2.18 Å (5 O), In at 2.19 Å (7 O)", "Bader_charge_e": -1.3, "electron's_potential_energy_over_the_mean_at_O_eV": 0.15}}, "search": "23 relaxations at neighbouring places, 50 NEBs and 74 saddles, after pooling with another search in this cell", "hops": [{"hop": "the vacancy moves", "saddles_on_the_way": 2, "film's_change": {"furthest_move": "O by 2.00 Å", "move_over_0.5_Å": "7 O and 1 In", "bonds_broken": "6 In–O", "bonds_made": "8 In–O and 2 Ga–O"}, "saddle": {"its_unstable_mode_moves_most": "O", "moving_O's_metals": "In at 2.08 Å (6 O), In at 2.09 Å (6 O), In at 2.44 Å (6 O)", "atoms_within_3.5_Å_of_the_moving_O_xyz": "O 0.00 0.00 0.00; In 1.25 -0.25 1.64; In -2.04 0.12 -0.46; In 1.01 2.11 -0.68; O -1.15 1.74 -1.56; Ga 0.16 -2.17 -1.73; O 2.54 1.12 0.58; O -1.12 -1.01 -2.42; O 0.03 1.23 2.62; Ga -1.08 -2.49 1.39; O -0.10 -3.09 -0.08; O 2.57 -1.61 0.66; O -0.06 -1.59 2.70; O -2.60 -1.73 0.71; O 1.47 1.39 -2.50; In -0.40 0.83 -3.31", "imaginary_wavenumber_cm⁻¹": 116}, "end": {"metals_about_the_emptied_site": "In4"}, "end_over_the_start_eV": {"r²SCAN": -0.33, "HSE06": -0.4, "DD-PBE0": -0.39, "HISS": -0.4, "HSE06, relaxed": -0.4}, "barrier_eV": {"r²SCAN": 0.56, "HSE06": 0.59, "DD-PBE0": 0.6, "HISS": 0.64, "HSE06, relaxed": 0.6}, "barrier's_range_across_methods": {"eV": 0.08, "percent_of_their_mean": 13}, "zero-point_change_eV": -0.03, "rates": {"100 °C": {"prefactor_THz": 95.0, "log10_of_the_rate_per_second": {"r²SCAN": 6.4, "HSE06": 6.0, "DD-PBE0": 5.9, "HISS": 5.3, "HSE06, relaxed": 5.9}, "range_in_decades": 1.1}, "250 °C": {"prefactor_THz": 91.0, "log10_of_the_rate_per_second": {"r²SCAN": 8.6, "HSE06": 8.3, "DD-PBE0": 8.2, "HISS": 7.8, "HSE06, relaxed": 8.2}, "range_in_decades": 0.8}, "400 °C": {"prefactor_THz": 90.0, "log10_of_the_rate_per_second": {"r²SCAN": 9.8, "HSE06": 9.5, "DD-PBE0": 9.5, "HISS": 9.2, "HSE06, relaxed": 9.5}, "range_in_decades": 0.6}}}, {"hop": "the vacancy moves", "saddles_on_the_way": 2, "film's_change": {"furthest_move": "O by 1.57 Å", "move_over_0.5_Å": "5 O and 2 In", "bonds_broken": "6 In–O", "bonds_made": "5 In–O and 2 Ga–O"}, "saddle": {"its_unstable_mode_moves_most": "O", "moving_O's_metals": "In at 2.12 Å (6 O), In at 2.17 Å (5 O)", "atoms_within_3.5_Å_of_the_moving_O_xyz": "O 0.00 0.00 0.00; In -1.36 1.59 -0.36; In 0.91 -0.53 -1.90; Ga 1.40 1.66 1.18; In -0.29 -2.65 0.12; O -0.58 0.74 -2.50; O 1.63 -2.09 -0.61; O 1.89 0.04 2.03; O -0.03 2.81 0.86; O -0.84 0.44 3.07; O -3.00 0.78 1.32; In 3.08 -1.15 0.78; O 2.43 2.33 -0.28; O 0.34 -2.72 2.08", "imaginary_wavenumber_cm⁻¹": 164}, "end": {"metals_about_the_emptied_site": "In2Ga2"}, "end_over_the_start_eV": {"r²SCAN": 0.63, "HSE06": 0.56, "DD-PBE0": 0.57, "HISS": 0.55, "HSE06, relaxed": 0.56}, "barrier_eV": {"r²SCAN": 1.1, "HSE06": 1.12, "DD-PBE0": 1.13, "HISS": 1.21, "HSE06, relaxed": 1.08}, "barrier's_range_across_methods": {"eV": 0.13, "percent_of_their_mean": 11}, "zero-point_change_eV": -0.03, "rates": {"100 °C": {"prefactor_THz": 470.0, "log10_of_the_rate_per_second": {"r²SCAN": -0.2, "HSE06": -0.4, "DD-PBE0": -0.6, "HISS": -1.6, "HSE06, relaxed": 0.1}, "range_in_decades": 1.7}, "250 °C": {"prefactor_THz": 460.0, "log10_of_the_rate_per_second": {"r²SCAN": 4.0, "HSE06": 3.9, "DD-PBE0": 3.8, "HISS": 3.0, "HSE06, relaxed": 4.2}, "range_in_decades": 1.2}, "400 °C": {"prefactor_THz": 450.0, "log10_of_the_rate_per_second": {"r²SCAN": 6.4, "HSE06": 6.3, "DD-PBE0": 6.2, "HISS": 5.6, "HSE06, relaxed": 6.6}, "range_in_decades": 1.0}}}, {"hop": "the vacancy moves", "saddles_on_the_way": 4, "film's_change": {"furthest_move": "O by 2.29 Å", "move_over_0.5_Å": "8 O, 2 In and 2 Ga", "bonds_broken": "9 In–O and 2 Ga–O", "bonds_made": "8 In–O and 2 Ga–O"}, "saddle": {"its_unstable_mode_moves_most": "O", "moving_O's_metals": "Ga at 1.81 Å (4 O), In at 2.07 Å (5 O)", "atoms_within_3.5_Å_of_the_moving_O_xyz": "O 0.00 0.00 0.00; Ga 0.19 1.80 0.05; In -1.81 -0.99 0.22; Ga -0.13 -0.60 -2.49; O -0.75 -2.09 -1.36; O 1.68 2.09 -1.03; O -0.22 2.54 1.66; O -1.12 2.69 -0.92; O -1.06 -2.59 1.41; In 0.36 -1.54 2.75; O 1.70 -2.45 1.39; O 2.94 -0.89 -1.29; O -3.32 0.29 -0.39; In 0.36 -3.38 0.01; O -0.01 1.14 -3.26; Ga 3.00 -1.68 0.36", "imaginary_wavenumber_cm⁻¹": 161}, "end": {"metals_about_the_emptied_site": "InGa2"}, "end_over_the_start_eV": {"r²SCAN": 0.17, "HSE06": 0.23, "DD-PBE0": 0.24, "HISS": 0.32, "HSE06, relaxed": 0.23}, "barrier_eV": {"r²SCAN": 1.36, "HSE06": 1.33, "DD-PBE0": 1.34, "HISS": 1.42, "HSE06, relaxed": 1.31}, "barrier's_range_across_methods": {"eV": 0.12, "percent_of_their_mean": 9}, "zero-point_change_eV": -0.03, "other_saddles_that_slow_it": [{"over_r²SCAN's_highest_eV": {"r²SCAN": -0.11, "HSE06": -0.11, "DD-PBE0": -0.11, "HISS": -0.15}, "imaginary_wavenumber_cm⁻¹": 106, "zero-point_change_eV": -0.02, "prefactor_THz": {"100 °C": 56.0, "250 °C": 56.0, "400 °C": 55.0}}], "rates": {"100 °C": {"prefactor_THz": 160.0, "log10_of_the_rate_per_second": {"r²SCAN": -4.2, "HSE06": -3.9, "DD-PBE0": -4.0, "HISS": -5.0, "HSE06, relaxed": -3.5}, "range_in_decades": 1.5}, "250 °C": {"prefactor_THz": 160.0, "log10_of_the_rate_per_second": {"r²SCAN": 1.0, "HSE06": 1.2, "DD-PBE0": 1.2, "HISS": 0.5, "HSE06, relaxed": 1.5}, "range_in_decades": 1.1}, "400 °C": {"prefactor_THz": 160.0, "log10_of_the_rate_per_second": {"r²SCAN": 3.8, "HSE06": 4.0, "DD-PBE0": 4.0, "HISS": 3.5, "HSE06, relaxed": 4.3}, "range_in_decades": 0.8}}, "notes": ["Its rates count the other saddle given too, while the barrier and the prefactor beside them are those of r²SCAN's highest alone. A height over it is from single points at both saddles, as the search left them, with spin tested only at a narrow gap. Relaxed HSE06 takes HSE06's."]}]}, {"charge": "0", "start": {"vacant_O_site_in_the_perfect_film": {"its_metals_(and_how_many_O_each_has)": "Ga at 1.98 Å (5 O), In at 2.11 Å (6 O), In at 2.16 Å (6 O), In at 2.19 Å (6 O)", "Bader_charge_e": -1.3, "electron's_potential_energy_over_the_mean_at_O_eV": -0.13}, "trapped_electrons": {"of_the_highest_filled_level": "In with 5 O has 15% (and gains 0.50 e), In with 5 O has 11% (and gains 0.36 e), In with 5 O has 4% (and gains 0.14 e)", "closest_of_those_metals": "In–In at 3.01 Å, against 3.24 in the perfect film"}}, "search": "14 relaxations at neighbouring places, 14 NEBs and 15 saddles", "ionising": "It can give electrons to the conduction band. In r²SCAN the lowest such way found has its top 0.00 eV over the start. That is only an upper bound, and has no rate, since the band lies well over its true edge at this k-point.", "hops": "None with a converged saddle and its electrons trapped all the way was found within about 3.5 eV, which doesn't show that there is none."}], "note_on_the_runs": "A run of rough relaxations has up to four, with the time of all and the steps of the longest.", "run_times": ["rough r²SCAN relaxations of a search, in our DFT code, 12 runs (179 atoms): 63 to 1,043 s each on 8 vCPUs (AMD EPYC, Intel Xeon).", "rough r²SCAN bands, with their saddles and descents, in our DFT code, 64 runs (179 atoms): 207 to 1,515 s each on 8 vCPUs (AMD EPYC, AMD EPYC 9755, Intel Xeon).", "a rough r²SCAN saddle and its descents, in our DFT code (179 atoms): 288 s on 4 vCPUs (AMD EPYC).", "r²SCAN saddle search and single point, in our DFT code, 3 runs (179 atoms): 225 to 325 s each on 8 vCPUs (AMD EPYC, AMD EPYC 9755, Intel Xeon).", "single points in HSE06, DD-PBE0, HISS, with the search for lower states, in our DFT code, 6 runs (179 atoms): 39 to 54 s each on one H100.", "HSE06 saddle search and single point, in our DFT code, 3 runs (179 atoms): 32 to 57 s each on one H100.", "r²SCAN relaxation and single point, in our DFT code, 4 runs (179 atoms): 183 to 735 s each on 8 vCPUs (AMD EPYC, AMD EPYC 9755, Intel Xeon).", "HSE06 relaxation and single point, in our DFT code, 3 runs (179 atoms): 22 to 35 s each on one H100.", "the whole cell's rough r²SCAN force constants, by finite differences, in our DFT code, 6 runs (179 atoms): 203 to 226 s each on one H100.", "single points in r²SCAN, HSE06, DD-PBE0, HISS, with the search for lower states, in our DFT code, 3 runs (179 atoms): 41 to 42 s each on one H100."]}